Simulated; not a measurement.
{"property": "segregation of a dopant, solute or vacancy to a planar fault", "host": "InAs", "host_structure": "zinc-blende", "fault": "coherent twin boundary on (1 1 1)", "guest": "a vacancy of As, at a charge of +1", "series": ["Guests on sites of As at the coherent twin boundary on (1 1 1) in zinc-blende InAs"], "definition": "A segregation energy is that of the cell with the guest at a site, less that with it at the reference, 8.4 Å from the fault's middle. A negative one means that the fault binds the guest. The twin is a rotated one, which keeps the crystal's polarity. The cell has a uniform background of opposite charge, and no free carriers. The record is for this charge alone, which needn't be the stable one. The fault is polar: in r²SCAN an electron's potential energy steps by +0.012 eV across it, as the height rises towards the cation face. So a positive guest lies 0.012 eV higher anywhere below the fault, until free carriers screen the step. Its energies are shifted to count from the crystal on the other side, with the repeated cell's own field taken out. Every method takes r²SCAN's step, so they agree more than they otherwise would.", "method": "r²SCAN, with plane waves and PAW, in a fixed periodic cell of 240 sites, in which the faults lie 18 Å apart and the guest 15.0 Å from its images. The learned potential PET-MAD, which knows no charge, relaxed 15 starts, with the guest or its neighbours pushed off each site. r²SCAN relaxed every atom, from each ideal site, shaken and without symmetry. The plane waves faded out smoothly about a cutoff of 390 eV, with Gaussian smearing of 0.01 eV, and energies are taken to zero width. The k-mesh was 2×2×1, shifted off Γ. The DFT code's search for lower electronic states ran on each final structure, and included magnetic ones. HSE06 and PBEsol repeated the main sites as single points on r²SCAN's structures, at 300 and 300 eV. The structures were scaled by 0.996 for PBEsol, which brings the pure host to that functional's own volume. There is no spin–orbit coupling, and no vibration or temperature. Neighbours are listed out to 3.23 Å, or to 1.22 times the nearest one's distance if that is more.", "known_errors": "No segregation energy has been checked against a measurement. Wider or longer cells moved ten guests' energies by 0.003 eV (3%) on average, and at most by 0.019. A search with about three times the starts, and harder shakes, changed one of 32 cases drawn at random by over 0.01 eV: an interstitial H, by 0.08. None of those guests had a lone pair.", "doubts": ["Some of these results are doubtful; see the notes after them."], "segregation_energy_on_the_site_nearest_the_fault's_middle_eV": {"r2SCAN": -0.031, "HSE06": -0.031, "PBEsol": -0.043}, "agreement": "The methods agree on the sign. They span 0.012, or 34% of their mean size.", "sites": [{"height_ang": 1.33, "segregation_energy_eV": {"r2SCAN": -0.031, "HSE06": -0.031, "PBEsol": -0.043}, "r2SCAN": {"without_the_guest": {"stacking": "hexagonal", "neighbours_ang": "3 In at 2.645, 1 In at 2.654", "bader_charge_e": -0.85}, "neighbours_ang": "1 In at 2.125, 1 In at 2.182, 2 In at 3.087", "gap_on_a_mesh_that_misses_the_band_edges_eV": 0.92}}, {"height_ang": -2.21, "segregation_energy_eV": {"r2SCAN": 0.0, "HSE06": 0.002, "PBEsol": -0.004}, "r2SCAN": {"without_the_guest": {"stacking": "cubic", "neighbours_ang": "4 In at 2.647", "bader_charge_e": -0.85}, "neighbours_ang": "2 In at 2.183, 1 In at 3.057, 1 In at 3.077", "gap_on_a_mesh_that_misses_the_band_edges_eV": 0.94}}, {"height_ang": 4.85, "segregation_energy_eV": {"r2SCAN": 0.0}, "r2SCAN": {"without_the_guest": {"stacking": "cubic", "neighbours_ang": "4 In at 2.645", "bader_charge_e": -0.84}, "neighbours_ang": "1 In at 2.130, 1 In at 2.184, 2 In at 3.095", "gap_on_a_mesh_that_misses_the_band_edges_eV": 0.92}}, {"height_ang": -5.74, "segregation_energy_eV": {"r2SCAN": 0.03}, "r2SCAN": {"without_the_guest": {"stacking": "cubic", "neighbours_ang": "4 In at 2.645", "bader_charge_e": -0.84}, "neighbours_ang": "2 In at 2.175, 1 In at 3.057, 1 In at 3.103", "gap_on_a_mesh_that_misses_the_band_edges_eV": 0.93}}, {"height_ang": 8.38, "role": "the reference", "stands_at_eV": 0.0, "r2SCAN": {"without_the_guest": {"stacking": "cubic", "neighbours_ang": "4 In at 2.645", "bader_charge_e": -0.84}, "neighbours_ang": "1 In at 2.128, 1 In at 2.190, 2 In at 3.093", "gap_on_a_mesh_that_misses_the_band_edges_eV": 0.93}}], "clean_fault_r2SCAN": {"energy_mJ_per_m2": 13.7, "expansion_along_the_normal_ang": 0.008, "volume_for_each_site_ang3": 28.51}, "perfect_crystal_r2SCAN": {"space_group": "F-43m (216)", "unstrained_cell_to_which_the_indices_refer": {"a_ang": 6.109, "b_ang": 6.109, "c_ang": 6.109, "alpha": 90.0, "beta": 90.0, "gamma": 90.0}, "bulk_modulus_at_fixed_shape_and_sites_GPa": 57, "unstrained_gap_eV": 0.09}, "structures_r2SCAN": {"about": "The atoms are those nearest the guest, in Å from it, with z along the fault's normal.", "cell_ang": [[12.959, -7.482, 0.0], [0.0, 14.964, 0.0], [0.0, 0.0, 35.287]], "at_a_height_of_1.33_ang": ["In -1.791 1.036 0.483", "In -0.210 0.124 -2.169", "In 2.521 1.467 1.008", "In -0.009 -2.918 1.009", "As -2.056 1.188 3.249", "As -0.043 -2.322 -3.399", "As 1.991 1.200 -3.399", "As -4.233 0.006 -0.031", "As -2.121 3.666 -0.031", "As -2.206 1.275 -3.528", "As 2.174 1.227 3.567", "As 0.026 -2.495 3.568", "As 4.362 -0.041 -0.027", "As 2.218 -3.756 -0.027", "As -2.224 -3.771 -0.029", "As 2.155 3.813 -0.029"], "at_the_reference": ["In -1.796 1.037 0.479", "In -0.214 0.125 -2.176", "In 2.527 1.463 1.017", "In -0.004 -2.921 1.018", "As -2.058 1.188 3.248", "As 1.957 -1.129 -3.352", "As -4.241 0.010 -0.025", "As -2.130 3.667 -0.025", "As -2.158 -1.198 -3.477", "As -0.040 2.471 -3.477", "As 2.173 1.227 3.574", "As 0.024 -2.495 3.574", "As 2.215 -3.764 -0.026", "As 4.368 -0.037 -0.026", "As 2.157 3.802 -0.036", "As -2.214 -3.769 -0.036"]}, "notes_on_the_results": {"doubts": ["The two farthest sites differ by 0.018 eV, or 58% of the largest energy near the fault, so the reference is that uncertain."]}, "run_times": ["r²SCAN relaxation of the perfect crystal, in the DFT code (2 atoms): 10 s on 8 vCPUs (AMD EPYC).", "r²SCAN relaxation of a fault, with single points of it and of the perfect crystal, in the DFT code, 2 runs (20 to 40 atoms): 141 to 866 s each on 16 vCPUs (AMD EPYC, Intel Xeon).", "a search of a guest's sites and forms on the learned potential PET-MAD (240 atoms): 103 s on 16 vCPUs (AMD EPYC).", "r²SCAN runs of the wide cell without a guest, in the DFT code, 2 runs (240 atoms): 116 to 528 s each on 16 vCPUs (AMD EPYC, AMD EPYC 9755).", "r²SCAN relaxation and single point of a guest at one site, in the DFT code, 5 runs (239 atoms): 1,022 to 2,196 s each on 16 vCPUs (AMD EPYC, Intel Xeon).", "HSE06 single points on r²SCAN's structures, in the DFT code (239 atoms): 120 s on one H100.", "PBEsol search for the perfect crystal's volume, in the DFT code (2 atoms): 4 s on 8 vCPUs (AMD EPYC).", "PBEsol single points on r²SCAN's structures, in the DFT code, 3 runs (239 atoms): 833 to 1,095 s each on 16 vCPUs (AMD EPYC 9755, Intel Xeon 6975P-C)."]}